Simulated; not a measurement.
{"formula": "Ca3Lu4O9", "space_group": "R3", "property": "surface energy and band edges", "of": {"face": "(0 1 -1 5)", "terminations": ["O, with Lu at 0.52 Å beneath it as cut", "LuO, with LuO at 0.65 Å, O at 0.77 Å and LuO at 1.31 Å beneath it as cut"]}, "method": {"name": "r²SCAN on a slab", "program": "dft"}, "notes": ["The cut parts a slightly buckled plane of atoms, and a face that ends in the whole plane can have very different values.", "The cut breaks 10.6 Ca–O (2.29 to 2.71 Å) and 9.1 Lu–O (2.15 to 2.32 Å) bonds per nm², for the two new faces together.", "The slab's two sides differ, so its energy and stress are their means, and any pair of numbers is in the order of the terminations.", "The slab is bare and stoichiometric. A learned potential (PET-OMat) chose its cut.", "The remaining notes are on the crystal's structure and ground state.", "The gap in r²SCAN is typically 20 to 30% too narrow, by our tests."], "caution": "Some of these results are doubtful; see the notes after them.", "values": {"mean_surface_energy_J_per_m2": null, "ionisation_energy_eV": null, "electron_affinity_eV": null}, "structure": {"cell": {"a": 5.705, "c": 24.493}, "sites": [["Ca", "3a", 0, 0, 0], ["Ca", "3a", 0, 0, 0.1749], ["Ca", "3a", 0, 0, 0.5614], ["Lu", "3a", 0, 0, 0.3054], ["Lu", "3a", 0, 0, 0.4308], ["Lu", "3a", 0, 0, 0.7431], ["Lu", "3a", 0, 0, 0.8702], ["O", "9b", 0.0246, 0.7167, 0.3701], ["O", "9b", 0.0585, 0.3444, 0.4793], ["O", "9b", 0.0575, 0.7159, 0.919]], "relaxed_in": "r²SCAN", "starting_structure": "a guess, made by putting other elements into another crystal's structure, and relaxing or resizing it with learned potentials", "slab": {"atoms": 80, "thickness_A": 17.4, "surface_cell": {"a": 5.71, "b": 11.94, "gamma": 76.2}}}, "ground_state": {"method": "r²SCAN", "program": "dft", "energy_above_hull_meV_per_atom": 96, "magnetic_order": "none"}, "notes_on_the_results": {"notes": ["As cut, the slab has an electric field inside, from a polar cut or from charge that passes between its sides, and it wasn't relaxed. Another termination of this face needn't have one. Such a field tilts a slab's levels, and makes its energy depend on its thickness. So its figures are unreliable, and none is given as a value."], "on_the_method": {"known_error": "None applies, since it gives no value."}}, "run_times": {"this_property": ["The learned potential PET-OMat, first guess at the structure, which DFT may not use (16 atoms): 6 s on 4 vCPUs (AMD EPYC).", "The learned potential PET-OMat, screening and relaxations of candidate slabs, 6 runs (at most 128 atoms): from 92 s (1 face) to 7.6 min (15 faces) on 16 vCPUs, summing to 22 min.", "r²SCAN single point, 26 runs: from 26 s (32 atoms, 36 k-points) to 15 min (80 atoms, 70 k-points, cell with vacuum) on 16 vCPUs, summing to 2.3 h.", "r²SCAN single point, 6 runs (16 atoms): from 31 s (48 k-points) to 62 s (72 k-points) on 4 vCPUs (Intel Xeon), summing to 4.3 min.", "r²SCAN single point (192 atoms, 20 k-points, cell with vacuum): 37 min on 32 vCPUs (Intel Xeon).", "r²SCAN single point with band energies, 2 runs (16 atoms, bands at 1 k-point): 12 s (32 k-points) and 16 s (25 k-points) on 4 vCPUs (Intel Xeon).", "HSE06 single point with band energies (16 atoms, 25 k-points, bands at 1 k-point): 28 s on 16 vCPUs (Intel Xeon).", "Together these used 62 vCPU-hours.", "These runs were for 10 cuts of its faces together."]}}